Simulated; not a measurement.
{"property": "ideal tensile strength", "host": "SiC", "host_structure": "zinc-blende", "load": "tension along [2 1 1]", "series": ["Ideal strengths of zinc-blende SiC", "The ideal strength of zinc-blende crystals in tension along [2 1 1]"], "definition": "The crystal is stretched along [2 1 1], which is z, with its atoms and the other five stresses relaxed. The x axis is along [0 1 -1]. The ideal strength is the first peak of the true stress against the engineering strain, along a path that keeps the cell's periodicity and the symmetry that the load leaves. It is an upper bound for a crystal with no defects, and real ones usually fail far below it.", "method": "r²SCAN, PBEsol and RPBE each relaxed the crystal and followed its own path, in VASP 6.6.1 (a patched build), in a cell of 2 atoms with 13,824 k-points and Gaussian smearing of 0.1 eV. All values are from plane waves to 600 eV and the PAW datasets Si and C_GW_new. Stresses were corrected for the basis's Pulay stress. An optimiser of ours relaxed whatever the load's symmetry leaves free, until what was left should change the stress by about 1% or 0.02 GPa, though a point, even the peak, can be some 6% high where the crystal is about to give way. The highest point was then nudged, within that symmetry, and relaxed again more tightly. A fall of under 2% or 0.03 GPa isn't counted as a peak. The peak is the highest calculated point, so its strain can be off by half a step, and its stress can be about 2% low. HSE06 is a single point at r²SCAN's peak, on 343 k-points. Its stress is the slope of its energy along that path, with r²SCAN's change to the finer mesh added, so it only estimates its own peak. The runs had no spin. r²SCAN's path was tested near its highest stress, and further back if it was unstable there. The test took the phonons by finite displacements (Phonopy), at the 16 wavevectors of a supercell of 32 atoms with 108 k-points, and long waves in every direction from the elastic constants under that stress. It misses instabilities at other wavevectors, and any that has healed by that strain. Wavevectors are in the conventional cell's reciprocal vectors. Gaps are those on the k-mesh. There is no spin–orbit coupling, zero-point motion or temperature.", "known_errors": "On the cases calculated so far, the main method missed its check against published measurements, most of them taken from abstracts or at second hand: the limit in tension should be at least the strength of the best whiskers, nanowires and sheets, and was 2.4 times that at the median of 31 axes. But it was over 10% below in 5, mostly fcc metals along [1 1 0], whose measurements are themselves doubtful. Over all, the order was right in 84% of the pairs whose measurements differ by over 30%. In a sample of cases, a finer k-mesh with less smearing moved most peaks by under 1%, but several metals' by up to 7%. Where a curve pauses, the mesh can also decide whether that pause counts as the first peak, and so change the value severalfold. Single points in a second code, our DFT code, on the same structures gave most peak stresses within 2%, and all over 1 GPa within 6%. Where PBEsol's peak was estimated in the same way as HSE06's, as a test, it missed that functional's own by 1% at the median, but by over 10% in a few cases.", "peak_stress_GPa": {"r2SCAN": 50.9, "PBEsol": 50.7, "RPBE": 45.8, "HSE06": 53.9}, "agreement": "The methods span 8.1 GPa, or 16% of their mean size.", "strain_at_the_peak_percent": {"r2SCAN": 17.5, "PBEsol": 17.5, "RPBE": 16.6}, "how_the_path_ends": {"r2SCAN, PBEsol and RPBE": "The stress passes through a smooth peak."}, "earlier_instability": "In r²SCAN no tested phonon or long wave is clearly unstable at a strain of 15.0%, where the stress is 99% of its highest.", "peak_stress_over_modulus_under_this_load_r2SCAN": 0.104, "unstrained_crystal": {"space_group": "F-43m (216)", "conventional_cell_to_which_the_indices_refer": {"r2SCAN": {"a_ang": 4.355}, "PBEsol": {"a_ang": 4.359}, "RPBE": {"a_ang": 4.399}}, "modulus_under_this_load_from_the_elastic_constants_r2SCAN_GPa": 492, "the_same_from_a_parabola_through_the_path's_first_three_points_r2SCAN_GPa": 488, "structure_r2SCAN": {"cell_ang": [[0.0, 2.514, 1.778], [-1.54, 0.0, 2.667], [1.54, 0.0, 2.667]], "atoms_ang": ["Si 0.000 0.000 0.000", "C 0.000 0.629 1.778"]}}, "path_r2SCAN": {"columns": ["strain_percent", "stress_GPa", "energy_meV_per_atom", "volume_change_percent", "strain_along_x_percent", "strain_along_y_percent", "the_Si–C_bond_that_stretches_most_ang", "gap_eV"], "rows": ["0.0 | 0.0 | 0.0 | 0.0 | 0.0 | 0.0 | 1.886 | 1.72", "1.0 | 4.83 | 1.6 | 0.7 | -0.2 | -0.1 | 1.897 | 1.66", "2.5 | 11.9 | 9.6 | 1.8 | -0.4 | -0.2 | 1.915 | 1.57", "5.0 | 22.7 | 37.3 | 3.7 | -0.8 | -0.4 | 1.948 | 1.41", "7.5 | 32.3 | 81.0 | 5.8 | -1.0 | -0.6 | 1.986 | 1.26", "10.0 | 40.3 | 138.5 | 7.7 | -1.2 | -0.9 | 2.031 | 1.12", "12.5 | 46.6 | 207.1 | 9.8 | -1.3 | -1.0 | 2.082 | 1.01", "15.0 | 50.4 | 283.3 | 12.1 | -1.4 | -1.2 | 2.149 | 0.98", "17.5 | 50.9 | 363.1 | 14.4 | -1.4 | -1.3 | 2.233 | 1.04", "18.8 | 50.1 | 402.6 | 15.6 | -1.3 | -1.3 | 2.279 | 1.04", "20.0 | 47.4 | 440.5 | 16.9 | -1.3 | -1.3 | 2.341 | 1.0"]}, "tests_of_stability_r2SCAN": {"columns": ["strain_percent", "lowest_phonon", "stiffness_of_the_softest_long_wave_GPa"], "rows": ["15.0 | 7.70 THz at q = (0, 0.5, -0.5) | 68.5"]}, "path_PBEsol_strain_percent_and_stress_GPa": "0.0 0.03; 1.0 4.52; 2.5 11.1; 5.0 21.3; 7.5 30.5; 10.0 38.4; 12.5 44.7; 15.0 49.1; 17.5 50.7; 20.0 49.4", "path_RPBE_strain_percent_and_stress_GPa": "0.0 0.0; 1.0 4.37; 2.5 10.7; 5.0 20.4; 7.5 29.1; 10.0 36.3; 12.5 41.8; 15.0 45.1; 16.6 45.8; 17.5 45.3; 18.8 44.4; 20.0 41.7", "at_the_highest_stress_r2SCAN": {"space_group": "Cm (8)", "stresses_xx_yy_zz_yz_xz_xy_GPa_tension_positive": [0.02, -0.05, 50.9, 0.02, 0.0, 0.0], "bonds_in_the_cell_with_their_lengths_unstrained_and_here_ang": ["1 Si–C: 1.89 to 2.23", "2 Si–C: 1.89 to 1.91", "1 Si–C: 1.89 to 1.87"], "structure": {"cell_ang": [[0.0, 2.482, 2.05], [-1.519, 0.0, 3.134], [1.519, 0.0, 3.134]], "atoms_ang": ["Si 0.000 0.003 -0.034", "C 0.000 0.617 2.113"]}}, "gaps_there_on_HSE06's_mesh_eV": {"HSE06": 1.8, "r2SCAN": 1.32}, "run_times": ["r²SCAN relaxation of the crystal, in VASP (2 atoms): 84 s on 16 vCPUs (Intel Xeon).", "r²SCAN relaxations along the path, in VASP, 2 runs (2 atoms): 935 to 1,258 s each on 16 vCPUs (AMD EPYC).", "HSE06 single point at the peak, in VASP (2 atoms): 98 s on 32 vCPUs (Intel Xeon).", "r²SCAN single point at the peak, in VASP (2 atoms): 12 s on 16 vCPUs (AMD EPYC).", "r²SCAN phonons and stiffness of the unstrained crystal, in VASP (32 atoms): 985 s on 32 vCPUs (AMD EPYC).", "r²SCAN phonons and stiffness of the strained crystal, in VASP (32 atoms): 2,769 s on 32 vCPUs (AMD EPYC).", "PBEsol relaxation of the crystal, in VASP (2 atoms): 13 s on 16 vCPUs (AMD EPYC).", "PBEsol relaxations along the path, in VASP (2 atoms): 1,003 s on 16 vCPUs (AMD EPYC).", "RPBE relaxation of the crystal, in VASP (2 atoms): 18 s on 16 vCPUs (AMD EPYC).", "RPBE relaxations along the path, in VASP (2 atoms): 950 s on 16 vCPUs (AMD EPYC)."]}